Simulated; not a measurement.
{"formula": "Ba4Se3S", "space_group": "R-3m", "property": "phonon spectrum", "method": {"name": "harmonic phonons by finite displacements in r²SCAN+rVV10", "program": "The DFT code for the forces and phonopy 4.13 for the interpolation, with our own scripts for the force constants and sums", "known_error": "In our tests of r²SCAN on insulators without moments, the highest optical frequency at Γ, without any longitudinal shift, was typically 1.3% from the measured one (91 crystals) and the entropy at 298 K 1.2% (62), with nine in ten within about 6 and 4%, but one soft polar mode was 30% too low."}, "notes": ["The force constants are from frozen waves at 4 distinct wavevectors, on a superlattice that is at least 9 Å across.", "The LO–TO splitting is from Born charges and ε∞ found by perturbation theory with r²SCAN.", "The optical frequencies at Γ are without the shift of the longitudinal modes.", "On a superlattice under 10 Å across the displacements may be off by 5% or more, since it has few of the long waves on which they rest.", "The sums over the modes are given whether or not the crystal survives to each temperature, and leave out anharmonicity and thermal expansion.", "An instability between the calculated wavevectors could be missed, as could a weak one to a uniform strain.", "The Debye temperature is that of a Debye spectrum with the same mean frequency, and can lie far from the usual one, which rests on the sound waves.", "The dispersion's lines are in the reciprocal axes of the conventional cell, and run from Γ up to the wave that doubles the primitive cell. A point with * is interpolated, which is least sure for the lowest branches, and can make a real mode imaginary. At ζ = 0 the longitudinal modes have their shift for that direction. On a superlattice under 10 Å across, a low mode with * can be off by half or more, as one was in our test of HfVGe.", "Wavevectors q are in the reciprocal axes of the conventional cell.", "The remaining notes are on the crystal's structure and ground state.", "The gap in r²SCAN+rVV10 is typically 20 to 30% too narrow, by our tests."], "structure": {"cell": {"a": 4.633, "c": 45.418}, "sites": [["Ba", "6c", 0, 0, 0.127], ["Ba", "6c", 0, 0, 0.3757], ["Se", "3a", 0, 0, 0], ["Se", "6c", 0, 0, 0.2487], ["S", "3b", 0, 0, 0.5]], "relaxed_in": "r²SCAN+rVV10", "starting_structure": "a guess, made by putting other elements into another crystal's structure, and relaxing or resizing it with learned potentials"}, "values": {"has_imaginary_modes": false, "highest_frequency_cm-1": 234, "optical_frequencies_at_gamma_cm-1": [51, 51, 53, 53, 75, 75, 75, 80, 109, 109, 112, 112, 113, 113, 117, 130, 150, 156, 156, 169, 217], "highest_longitudinal_frequency_at_gamma_cm-1": 234, "frequencies_at_zone_boundary_cm-1": {"q = (0, 0, 3/2)": [27, 27, 29, 29, 39, 41, 68, 68, 70, 70, 108, 110, 110, 111, 111, 113, 113, 113, 156, 156, 156, 164, 176, 234], "q = (0, 1/2, 1)": [55, 56, 64, 70, 75, 75, 78, 81, 92, 97, 101, 110, 114, 114, 117, 121, 122, 124, 130, 134, 137, 159, 163, 199], "q = (1/2, 0, 1/2)": [56, 62, 64, 68, 71, 75, 76, 79, 92, 96, 108, 110, 114, 115, 117, 123, 124, 124, 125, 130, 140, 159, 163, 199]}, "dispersion_cm-1": {"(ζ, 0, 0)": {"ζ = 0": [0, 0, 0, 51, 51, 53, 53, 75, 75, 75, 80, 109, 109, 112, 112, 113, 117, 130, 137, 150, 156, 169, 206, 217], "ζ = 3/8*": [54, 54, 62, 68, 68, 73, 74, 86, 89, 101, 104, 108, 113, 113, 117, 118, 120, 122, 125, 132, 147, 159, 168, 202], "ζ = 3/4*": [46, 48, 52, 53, 66, 68, 72, 80, 80, 89, 100, 106, 108, 113, 116, 117, 123, 125, 131, 137, 153, 157, 185, 206], "ζ = 9/8*": [27, 29, 39, 46, 51, 62, 65, 69, 73, 74, 100, 107, 112, 112, 115, 115, 118, 123, 138, 149, 157, 161, 200, 212], "ζ = 3/2": [55, 56, 64, 70, 75, 75, 78, 81, 92, 97, 101, 110, 114, 114, 117, 121, 122, 124, 130, 134, 137, 159, 163, 199]}, "(ζ, ζ, 0)": {"ζ = 0": [0, 0, 0, 51, 51, 53, 53, 75, 75, 75, 80, 109, 109, 112, 112, 113, 117, 130, 137, 150, 156, 169, 206, 217], "ζ = 1/6*": [51, 58, 58, 59, 66, 67, 74, 79, 84, 98, 100, 101, 109, 112, 114, 121, 123, 124, 130, 134, 151, 159, 180, 203], "ζ = 1/4*": [63, 65, 69, 73, 77, 78, 80, 83, 88, 96, 100, 107, 109, 114, 117, 121, 122, 124, 128, 129, 135, 163, 170, 192], "ζ = 1/3*": [69, 69, 71, 72, 77, 81, 82, 83, 102, 102, 103, 104, 111, 114, 114, 119, 122, 124, 126, 126, 128, 163, 178, 178], "ζ = 1/2": [55, 56, 64, 70, 75, 75, 78, 81, 92, 97, 101, 110, 114, 114, 117, 121, 122, 124, 130, 134, 137, 159, 163, 199]}, "(0, 0, ζ)": {"ζ = 0": [0, 0, 0, 51, 51, 53, 53, 75, 75, 75, 80, 109, 109, 112, 112, 113, 113, 130, 148, 156, 156, 169, 175, 234], "ζ = 3/8*": [7, 7, 10, 47, 47, 57, 57, 68, 75, 75, 87, 109, 109, 112, 112, 113, 113, 128, 149, 156, 156, 168, 175, 234], "ζ = 3/4*": [14, 14, 20, 41, 41, 59, 62, 62, 74, 74, 95, 109, 109, 112, 112, 113, 113, 124, 152, 156, 156, 167, 175, 234], "ζ = 9/8*": [21, 21, 30, 35, 35, 50, 66, 66, 72, 72, 102, 110, 110, 112, 112, 113, 113, 118, 155, 156, 156, 165, 175, 234], "ζ = 3/2": [27, 27, 29, 29, 39, 41, 68, 68, 70, 70, 108, 110, 110, 111, 111, 113, 113, 113, 156, 156, 156, 164, 176, 234]}}, "density_of_states": {"bin_width_cm-1": 20, "percent_of_modes": [0, 1, 8, 23, 10, 23, 18, 6, 5, 3, 2, 0]}, "mean_frequency_cm-1": 107, "mean_frequency_by_element_cm-1": {"Ba": 88, "Se": 111, "S": 170}, "debye_temperature_of_the_mean_frequency_K": 205, "widest_gap_cm-1": 0, "zero_point_energy_meV_per_atom": 19.9, "vibrational_free_energy_meV_per_atom": {"50 K": 19, "100 K": 12, "200 K": -16, "298 K": -56, "600 K": -222, "1000 K": -502}, "vibrational_entropy_J_per_K_mol_atoms": {"50 K": 6.9, "100 K": 18.5, "200 K": 34.0, "298 K": 43.5, "600 K": 60.8, "1000 K": 73.4}, "isochoric_heat_capacity_J_per_K_mol_atoms": {"50 K": 12.6, "100 K": 20.3, "200 K": 23.6, "298 K": 24.3, "600 K": 24.8, "1000 K": 24.9}, "isochoric_specific_heat_at_298_K_J_per_g_K": 0.238, "mean_on_site_force_constant_N_per_m": {"Ba": 69, "Se": 60, "S": 56}, "rms_displacement_along_one_axis_at_298_K_Å": {"Ba": 0.1, "Se": 0.104, "S": 0.105}, "rms_displacement_along_one_axis_at_0_K_Å": {"Ba": 0.04, "Se": 0.046, "S": 0.058}, "rms_displacement_by_axis_at_298_K_Å": {"Ba": {"c": 0.101, "perpendicular to c": 0.099}, "Se": {"c": 0.104, "perpendicular to c": 0.103}, "S": {"c": 0.107, "perpendicular to c": 0.105}}}, "ground_state": {"method": "r²SCAN+rVV10", "program": "dft", "energy_above_hull_meV_per_atom": 3, "magnetic_order": "none"}, "notes_on_the_results": {"notes": ["The zone's boundary is listed only where a wave doubles the cell. The softest mode there has 66% of its kinetic energy on Ba and 34% on Se, and moves the atoms mostly perpendicular to c.", "The spectrum has no gap wider than 6 cm⁻¹."]}, "run_times": {"this_property": ["r²SCAN+rVV10 single point (8 atoms, 128 k-points): 13 s on 4 vCPUs (AMD EPYC).", "r²SCAN+rVV10 single point, 32 runs: from 9 s (8 atoms, 128 k-points) to 24 s (16 atoms, 64 k-points) on 16 vCPUs (AMD EPYC), summing to 9.2 min.", "r²SCAN DFPT permittivity and Born charges with their ground state (8 atoms, 64 k-points, further k-points of its own for the field's response): 22 s on 16 vCPUs (AMD EPYC).", "phonopy, phonon spectrum and thermal properties from given force constants (8 atoms): 2 s on 4 vCPUs (AMD EPYC).", "phonopy, phonon density of states from given force constants (8 atoms): 2 s on 4 vCPUs (AMD EPYC).", "phonopy, phonon dispersion from given force constants (8 atoms): 2 s on 4 vCPUs (AMD EPYC).", "Together these used 2.6 vCPU-hours."]}}